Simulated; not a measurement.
{"formula": "MnIr2Ga4", "space_group": "R-3m", "property": "Bader charges", "method": {"name": "r²SCAN, with Bader's analysis of the density", "program": "our DFT code", "known_error": "In our tests on over 100 crystals, our DFT code's and VASP's mean charges of an element differed by 0.01 e in the median, and by about 0.3 e at most, in perchlorates, where our DFT code's match a calculation with all the electrons."}, "notes": ["Sites are numbered by element in the order of the structure's list, and are given only where an element's atoms differ by 0.05 e or more.", "A Bader charge is not an oxidation state: in a salt it's usually smaller, and in an alloy it also counts how the atoms share the space.", "Our own script averages the atoms' charges, and gives any maximum of the density on a bond between two like atoms of a non-metal or metalloid to those atoms.", "Electrons between the atoms, as in an electride, count as an atom's unless the density has a maximum there.", "The values leave out spin–orbit coupling.", "The remaining notes are on the crystal's structure and ground state.", "r²SCAN can give a metal moments that are too large, or that the real one lacks, and can choose the wrong order."], "structure": {"cell": {"a": 4.248, "c": 20.349}, "sites": [["Mn", "3a", 0, 0, 0], ["Ir", "6c", 0, 0, 0.2569], ["Ga", "6c", 0, 0, 0.1324], ["Ga", "6c", 0, 0, 0.3881]], "relaxed_in": "r²SCAN", "starting_structure": "a guess, made by putting other elements into another crystal's structure, and relaxing or resizing it with learned potentials"}, "values": {"mean_charges_e": {"Mn": 0.78, "Ir": -1.5, "Ga": 0.56}, "charges_of_unlike_sites_e": {"Ga1": 0.6, "Ga2": 0.51}, "mean_basin_volumes_Å3": {"Mn": 10.7, "Ir": 21.7, "Ga": 13.0}}, "ground_state": {"method": "r²SCAN", "program": "our DFT code", "energy_above_hull_meV_per_atom": 0, "magnetic_order": "ferromagnetic"}, "run_times": {"this_property": ["Our DFT code, r²SCAN single point with Bader charges (7 atoms, 864 k-points, spin-polarised): 65 s on 4 vCPUs (AMD EPYC)."]}}